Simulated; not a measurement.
{"formula": "GaCr5S8", "space_group": "Cm", "property": "magnetic ground state among collinear orders", "method": {"name": "r²SCAN", "program": "dft", "known_error": "On insulators without a U in our tests, it told rightly whether a magnet has a net moment or is an antiferromagnet in 124 of 135, missed measured ordered moments by 0.4 μB on average, and gave an order to 9 of 22 that really have none. Its competing phases and elements may have used any of our builds. Put on one zero, their energies agreed within 0.13 meV per atom in nine of ten, but about one magnetic run in fifty ended in another state."}, "notes": ["The moments are spins alone, and a site's is that within a sphere whose radius is about 0.4 of its atom's shortest bond.", "A label such as Cr1 counts that element's sites, in the structure's order."], "caution": "Some of these results are doubtful; see the notes after them.", "values": {"magnetic_order": "antiferromagnetic", "kind_of_order_is_decided_in_this_method": true, "net_moment_μB_per_formula_unit": 0.0, "site_moments_μB": {"Cr1": [2.7, -2.7], "Cr2": [2.69, -2.69], "Cr3": [2.64, -2.64], "Cr4": [2.72, -2.72], "Cr5": [2.61, -2.61], "S1": [0.05, -0.05], "S3": [0.1, -0.1], "S4": [0.04, -0.04], "S5": [0.08, -0.08], "S6": [0.08, -0.08]}, "list_of_orders": [{"order": "spins opposed in all of the Cr1–Cr2 pairs at 3.03 Å, all of the Cr4–Cr5 pairs at 3.06 Å, none of the Cr3–Cr5 pairs at 3.37 Å, all of the Cr1–Cr5 pairs at 3.69 Å, none of the Cr2–Cr3 pairs at 4.42 Å, all of the Cr1–Cr2 pairs at 4.60 Å and all of the Cr4–Cr5 pairs at 4.62 Å", "energy_meV_per_magnetic_atom": -4.7}, {"order": "spins opposed in all of the Cr1–Cr2 pairs at 3.03 Å, all of the Cr4–Cr5 pairs at 3.06 Å, none of the Cr3–Cr5 pairs at 3.37 Å, all of the Cr1–Cr5 pairs at 3.69 Å, all of the Cr2–Cr3 pairs at 4.42 Å, all of the Cr1–Cr2 pairs at 4.60 Å and all of the Cr4–Cr5 pairs at 4.62 Å", "energy_meV_per_magnetic_atom": -4.1}, {"order": "spins opposed in all of the Cr1–Cr2 pairs at 3.03 Å, none of the Cr4–Cr5 pairs at 3.06 Å, none of the Cr3–Cr5 pairs at 3.37 Å, none of the Cr1–Cr5 pairs at 3.69 Å, none of the Cr2–Cr3 pairs at 4.42 Å, all of the Cr1–Cr2 pairs at 4.60 Å and none of the Cr4–Cr5 pairs at 4.62 Å", "energy_meV_per_magnetic_atom": -2.4}, {"order": "the ground state's order (spins opposed in all of the Cr1–Cr2 pairs at 3.03 Å, all of the Cr4–Cr5 pairs at 3.06 Å, all of the Cr3–Cr5 pairs at 3.37 Å, all of the Cr1–Cr5 pairs at 3.69 Å, all of the Cr2–Cr3 pairs at 4.42 Å, all of the Cr1–Cr2 pairs at 4.60 Å and all of the Cr4–Cr5 pairs at 4.62 Å)", "energy_meV_per_magnetic_atom": -2.1}, {"order": "parallel spins", "energy_meV_per_magnetic_atom": 0}]}, "structure": {"cell": {"a": 17.954, "b": 3.462, "c": 8.618, "beta": 104.85}, "sites": [["Ga", "2a", 0, 0, 0], ["Cr", "2a", 0.115, 0, 0.4338], ["Cr", "2a", 0.1575, 0, 0.7844], ["Cr", "2a", 0.4505, 0, 0.4524], ["Cr", "2a", 0.7489, 0, 0.1205], ["Cr", "2a", 0.8, 0, 0.4783], ["S", "2a", 0.0287, 0, 0.6006], ["S", "2a", 0.2178, 0, 0.3006], ["S", "2a", 0.2798, 0, -0.0369], ["S", "2a", 0.3701, 0, 0.6326], ["S", "2a", 0.5406, 0, 0.2807], ["S", "2a", 0.6233, 0, 0.9429], ["S", "2a", 0.6938, 0, 0.6114], ["S", "2a", 0.8784, 0, 0.2949]], "relaxed_in": "r²SCAN", "starting_structure": "a guess, made by putting other elements into another crystal's structure, and relaxing or resizing it with learned potentials"}, "ground_state": {"method": "r²SCAN", "program": "dft", "energy_above_hull_meV_per_atom": 63}, "notes_on_the_results": {"notes": ["By their coarse meshes of k-points, the list's energies can be several meV off.", "The crystal's relaxation moved far from the starting structure.", "The crystal lies 63 meV per atom above another structure of this formula, one built by analogy with a form of CuGaCr₄S₈, in space group F-43m.", "Spins are opposed in all of the Cr1–Cr2 pairs at 2.92 Å and in all of the Cr4–Cr5 pairs at 2.98 Å.", "This is the lowest state found from 45 collinear starts. The list's distances and energies, per Cr, are from rougher runs with fewer k-points, on the structure relaxed from parallel spins. With the two compared states relaxed and with the full k-points, this state lies 14.0 meV per Cr below parallel spins. The order that is lowest in the list ends 0.7 meV per Cr above this one. The list leaves out further states, from −2.2 up.", "This order ends lower than in the list, after a relaxation that strains the crystal by up to 1.2% and shifts atoms by up to 0.10 Å.", "Without a U, the gap in r²SCAN of a compound with moments on an open d shell can be several times too narrow."]}}